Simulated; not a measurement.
{"film": "amorphous In–Ga–Zn oxide (In:Ga:Zn = 4:1:1)", "defect": "one added F", "series": "Added F atoms in amorphous In–Ga–Zn oxide (In:Ga:Zn = 4:1:1), from site to site", "method": "Plane-wave PAW DFT in our DFT code, at the one k-point (¼, ¼, ¼) and at the film's own fixed lattice. r²SCAN found the structures, with the middle of a smooth cutoff at 330 eV in the searches and then at 540 eV. HSE06, DD-PBE0 and HISS are single points at those structures, at 510 eV. DD-PBE0 has 1/ε∞ = 0.257 of exact exchange, by the film's calculated ε∞, and HISS is a double range-separated hybrid. An even number of electrons was relaxed without spin, and then tested for a lower magnetic state in r²SCAN, but not in the hybrids. \"HSE06, relaxed\" is no single point, but has each structure converged again in HSE06. At each charge DFT relaxed starting structures about the site. Where a first round of those gave a form of the wanted sort, with an even number of electrons, a learned potential proposed more. The lowest form of that sort was taken, which needn't be the lowest in the cell. Where hops were searched, it then settled, step by step, into any lower minimum that it reaches with its charge kept, either over less than 0.2 eV or, if that minimum is no hop away, by a way no higher than its lowest hop. The film wasn't annealed about it. Only the ion F⁻ was searched, between the film's atoms or in the place of an O that it pushes out. The first starts lay within about 3.5 Å of the chosen O, and were followed wherever they relaxed to. A hop moves the defect by over 1.5 Å, or changes which anions are bonded to each other. It keeps its charge all the way, and in r²SCAN has a barrier back of at least 0.15 eV. Ways on which the charge leaves for a band weren't aimed at, and don't count. A move of under 2.5 Å counts only if the ion both loses a metal and gains one. Changing places with an O was hardly searched. A hop may only cross the void that it's in, and leaving that can take several times as much, so the lowest doesn't show how mobile it is. A hop's barrier is r²SCAN's highest saddle over the start, with no zero-point energy or correction for images. Where it has several, those within 0.1 eV of that one were tested too, and some lower ones, as where its prefactor is large. Its rate adds the waiting time over any of them that lengthens the wait by a quarter or more in some method. An untested one may still be the slowest. A rate is along that one way, and counts no time in any minimum but the start. A hop's end may fall further. A single hop may be undone, so these aren't the activation energies of diffusion. Climbing-image nudged elastic bands (NEBs) ran towards the likeliest neighbouring minima. A saddle was sought at each hump, and any that converged was relaxed down both sides, until saddles, or NEBs with no hump, joined the two ends, or a few rounds had run. The lowest hops found are given, with each sort of end in turn. Rates are from harmonic transition-state theory with quantum modes and no thermal expansion, times Skodje and Truhlar's tunnelling factor for a parabolic barrier. A prefactor is one saddle's rate divided by exp(−barrier/kT), so it includes the zero-point energy, which the barrier leaves out. Every method's rate has r²SCAN's prefactor, in which any other mode within 15 cm⁻¹ of zero counts as 15. The modes are the whole cell's, at the lower cutoff. Structures and charges are r²SCAN's. A way that was still unjoined after a few rounds of NEBs was dropped, unless those put it under every joined hop, in which case more were run. In, Ga and Zn count as bonded to O, F or N within 2.65, 2.35 and 2.5 Å, and to Cl within 0.35 more. Two anions are bonded within 2.1 Å, or 2.3 with Cl. A metal's count of O leaves out an added O₂. Its bond to O is broken or made if it passes that length by 0.15 Å on both sides.", "film's_making": "The film is modelled by 7 cubic, periodic and stoichiometric cells of 174 atoms, with no surface and no hydrogen of their own. A learned potential cooled each from a melt, at 10 K/ps from 1,900 to 700 K, at no pressure. 1 more of this film's cells was dropped for beginning to crystallise. r²SCAN relaxed the cells to zero pressure, though a cube keeps a shear stress of about 1 GPa, and aged them: it put a vacancy (neutral, and +2) or a proton at each O, or a hydride beside each metal atom, relaxed, undid that and relaxed again, and kept any form that was over 0.04 eV lower with no O–O or metal–metal bond. A wider search can still find lower ones. A sputtered or ALD film isn't made so, and its structure may differ.", "known_errors": "At 14 sites of seven such defects in two compositions, r²SCAN's search was repeated with about twice the starts and paths. Two, of F and Cl in an O's place, found lower starts and hadn't ended. Of the others' 14 lowest barriers, eight stayed within 0.05 eV, and six fell, by 3 to 23%, so a lower hop is often missed. Converged again in cells four times as large, in r²SCAN at the lower cutoff, 13 barriers moved by 0.06 eV (root mean square; 4% of their mean), and one of them by about 20%. Another, which moves 26 atoms, didn't converge there. At the same structures, 94 r²SCAN barriers, none of them O₂'s, differed in VASP by 0.05 eV (root mean square; 4% of their mean), and the oxide ion's by 9%. Against the RPA at the same structures, 131 barriers of F, Cl, N₂ and the oxide ion differed by 8% in r²SCAN, 4% in HSE06, 5% in DD-PBE0 and 14% in HISS (root mean squares, over their mean of 1.3 eV). These defects' prefactors weren't tested, and nor was the harmonic approximation.", "lab_check": "We know of no measured barrier or rate that is surely this defect's, so these values are unchecked.", "cell": {"atoms": "In48 Ga12 Zn12 O102", "side_Å": 13.18, "film's_density_g/cm³": 6.37}, "site": "cell 3, site 84, an O that was chosen at random, apart from its cell's others", "charges": [{"charge": "−1", "start": {"it_is": "a fluoride ion", "its_anions": [{"atom": "F", "its_metals_(and_how_many_O_each_has)": "In at 2.11 Å (4 O), In at 2.18 Å (5 O)", "Bader_charge_e": -0.81}]}, "search": "21 relaxations at neighbouring places, 25 NEBs and 25 saddles, some of which may be the same", "hops": [{"hop": "F moves to another place", "its_move_Å": 2.88, "its_metals": {"kept": "In", "lost": "In", "gained": "In"}, "saddles_on_the_way": 2, "film's_change": {"furthest_move": "F by 2.88 Å", "move_over_0.5_Å": "1 F, 5 O and 1 In", "bonds_broken": "2 In–O and 1 Ga–O", "bonds_made": "3 In–O and 1 Zn–O"}, "saddle": {"its_unstable_mode_moves_most": "F", "its_anions": [{"atom": "F", "its_metals_(and_how_many_O_each_has)": "In at 2.01 Å (4 O), In at 2.12 Å (5 O)", "Bader_charge_e": -0.78}], "atoms_within_3.5_Å_of_the_moving_F_xyz": "F 0.00 0.00 0.00; In 1.24 1.47 -0.56; In -2.07 -0.47 0.08; O -0.97 -2.15 0.83; O 2.11 -1.22 0.60; O -1.88 1.60 0.91; Ga 0.80 -2.21 1.32; O -1.90 0.44 -1.89; O 1.33 0.77 -2.52; Zn -1.74 2.26 -0.94; O 0.01 2.99 -1.43; In -0.33 -0.44 -3.32; O 3.07 1.48 0.28; O 1.24 3.03 1.08", "imaginary_wavenumber_cm⁻¹": 71}, "end": {"it_is": "a fluoride ion", "its_anions": [{"atom": "F", "its_metals_(and_how_many_O_each_has)": "In at 2.07 Å (5 O), In at 2.23 Å (4 O)", "Bader_charge_e": -0.78}]}, "end_over_the_start_eV": {"r²SCAN": 1.14, "HSE06": 1.2, "DD-PBE0": 1.2, "HISS": 1.3}, "barrier_eV": {"r²SCAN": 1.32, "HSE06": 1.33, "DD-PBE0": 1.32, "HISS": 1.34, "HSE06, relaxed": 1.33}, "barrier's_range_across_methods": {"eV": 0.02, "percent_of_their_mean": 2}, "repeats": [{"method": "Exact exchange with RPA correlation in our DFT code, on r²SCAN's orbitals, with a screening cutoff of 200 eV and at the same k-point and structures. The program warns of so coarse a mesh, but in one InGaZnO₄ cell a 2×2×2 one moved a level and two barriers of vacancies or H by under 0.01 eV (about 1% of a barrier).", "barrier_eV": 1.28}], "zero-point_change_eV": -0.01, "rates": {"100 °C": {"prefactor_THz": 4.3, "log10_of_the_rate_per_second": {"r²SCAN": -5.2, "HSE06": -5.3, "DD-PBE0": -5.2, "HISS": -5.5, "HSE06, relaxed": -5.3}, "range_in_decades": 0.3}, "250 °C": {"prefactor_THz": 4.4, "log10_of_the_rate_per_second": {"r²SCAN": -0.1, "HSE06": -0.1, "DD-PBE0": -0.1, "HISS": -0.3, "HSE06, relaxed": -0.2}, "range_in_decades": 0.2}, "400 °C": {"prefactor_THz": 4.5, "log10_of_the_rate_per_second": {"r²SCAN": 2.7, "HSE06": 2.7, "DD-PBE0": 2.8, "HISS": 2.6, "HSE06, relaxed": 2.7}, "range_in_decades": 0.2}}, "notes": ["At the end, relaxing in HSE06 led to another structure, with a move of 0.9 Å, so that has no value.", "In HISS there is little or no barrier back, so the end wouldn't last."]}, {"hop": "F moves to another place", "its_move_Å": 4.7, "its_metals": {"kept": "none", "lost": "In2", "gained": "In2"}, "saddles_on_the_way": 3, "film's_change": {"furthest_move": "F by 4.70 Å", "move_over_0.5_Å": "1 F and 5 O", "bonds_broken": "2 In–O and 1 Ga–O", "bonds_made": "3 In–O and 1 Zn–O"}, "saddle": {"its_unstable_mode_moves_most": "F", "its_anions": [{"atom": "F", "its_metals_(and_how_many_O_each_has)": "In at 2.07 Å (4 O), In at 2.26 Å (5 O)", "Bader_charge_e": -0.81}], "atoms_within_3.5_Å_of_the_moving_F_xyz": "F 0.00 0.00 0.00; In 0.19 -1.50 -1.42; In -0.57 1.83 1.19; O 0.51 0.51 2.46; O 0.01 -2.62 0.32; O -2.27 1.38 -0.02; In -0.30 -1.46 2.23; O 1.13 -0.06 -2.54; O 0.42 2.80 -0.37; In 1.27 1.93 -2.11; O 2.70 -1.04 1.23; Ga 2.33 0.32 2.46; O -2.30 -1.68 1.96; O 2.25 -2.32 -1.24; In -3.30 -0.06 1.14; Ga 2.00 -2.78 0.70", "imaginary_wavenumber_cm⁻¹": 51}, "end": {"it_is": "a fluoride ion", "its_anions": [{"atom": "F", "its_metals_(and_how_many_O_each_has)": "In at 2.23 Å (6 O), In at 2.26 Å (5 O)", "Bader_charge_e": -0.82}]}, "end_over_the_start_eV": {"r²SCAN": 0.75, "HSE06": 0.84, "DD-PBE0": 0.84, "HISS": 0.91, "HSE06, relaxed": 0.85}, "barrier_eV": {"r²SCAN": 1.37, "HSE06": 1.27, "DD-PBE0": 1.26, "HISS": 1.13, "HSE06, relaxed": 1.28}, "barrier's_range_across_methods": {"eV": 0.24, "percent_of_their_mean": 19}, "zero-point_change_eV": 0.05, "rates": {"100 °C": {"prefactor_THz": 1.4, "log10_of_the_rate_per_second": {"r²SCAN": -6.4, "HSE06": -5.1, "DD-PBE0": -4.9, "HISS": -3.1, "HSE06, relaxed": -5.2}, "range_in_decades": 3.3}, "250 °C": {"prefactor_THz": 1.9, "log10_of_the_rate_per_second": {"r²SCAN": -1.0, "HSE06": 0.0, "DD-PBE0": 0.1, "HISS": 1.4, "HSE06, relaxed": -0.1}, "range_in_decades": 2.4}, "400 °C": {"prefactor_THz": 2.2, "log10_of_the_rate_per_second": {"r²SCAN": 2.1, "HSE06": 2.8, "DD-PBE0": 2.9, "HISS": 3.9, "HSE06, relaxed": 2.8}, "range_in_decades": 1.8}}}], "barriers_of_the_other_hops_that_were_found,_in_r²SCAN_at_the_lower_cutoff_eV": [1.49, 1.78, 1.8, 2.02, 2.61]}], "note_on_the_runs": "A run of rough relaxations has up to four, with the time of all and the steps of the longest.", "run_times": ["rough r²SCAN relaxations of a search, in our DFT code, 6 runs (175 atoms): 284 to 2,413 s each on 4 vCPUs (AMD EPYC, Intel Xeon).", "rough r²SCAN bands, with their saddles and descents, in our DFT code, 25 runs (175 atoms): 823 to 5,450 s each on 4 vCPUs (AMD EPYC, Intel Xeon).", "r²SCAN saddle search and single point, in our DFT code, 2 runs (175 atoms): 490 to 559 s each on 8 vCPUs (Intel Xeon).", "single points in HSE06, DD-PBE0, HISS, with the search for lower states, in our DFT code, 3 runs (175 atoms): 730 to 871 s each on 16 vCPUs (AMD EPYC).", "HSE06 saddle search and single point, in our DFT code (175 atoms): 40 s on one H100.", "r²SCAN relaxation and single point, in our DFT code, 2 runs (175 atoms): 261 to 302 s each on 8 vCPUs (AMD EPYC).", "single points in HSE06, DD-PBE0, HISS, with the search for lower states, in our DFT code (175 atoms): 51 s on one H100.", "HSE06 relaxation and single point, in our DFT code, 2 runs (175 atoms): 25 to 33 s each on one H100.", "the whole cell's rough r²SCAN force constants, by finite differences, in our DFT code (175 atoms): 52,598 s on 4 vCPUs (Intel Xeon).", "the whole cell's rough r²SCAN force constants, by finite differences, in our DFT code, 3 runs (175 atoms): 224 to 235 s each on one H100.", "HSE06 saddle search and single point, in our DFT code (175 atoms): 960 s on 16 vCPUs (AMD EPYC).", "single point with r²SCAN, then the RPA, in our DFT code, 2 runs (175 atoms): 317 to 321 s each on one H100.", "single points in r²SCAN, HSE06, DD-PBE0, HISS, with the search for lower states, in our DFT code, 2 runs (175 atoms): 52 to 57 s each on one H100."]}